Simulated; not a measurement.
{"subject": "Diffusion of Al along the coincidence interface of Cu(111) with Ta-terminated WC-type TaN(0001)", "series": ["Solutes and the host's own atoms diffusing along the coincidence interface of Cu(111) with Ta-terminated WC-type TaN(0001), in which the moving element changes", "Diffusion of Al along interfaces of Cu (fcc), in which the liner or cap changes"], "method": "Plane-wave PAW r²SCAN, at a cutoff of 510 eV, with no spin–orbit coupling, zero-point energy, tunnelling or entropy. The periodic cell has 147 sites and one defect, 8.8 Å from its images. Its size is fixed, as are the atoms at its second interface, 14.7 Å away through the Cu and 11.0 Å on the other side. The perfect crystal's cell has 108 sites, and meshes that are about as dense. A learned potential proposed the defect's forms and the hops between them, some of several atoms at once, from 4.5 Å into the Cu, where heights are negative, to 1.0 Å beyond the interface. The guest wasn't tried on the sites of the TaN or inside that, where it may lie lower. An optimiser of ours then relaxed on r²SCAN's forces the forms that might be lowest, and the forms and saddles of the lowest routes, aiming at 0.03 eV/Å, on 6 k-points and with a Gaussian smearing of 0.25 eV. Those runs had no spin. It passed by those of the host's hops that the potential, corrected by the case's DFT results, put about 0.3 eV or more under their route's top. Hops in which atoms pass from site to site in a ring round the cell were left out. Each relaxed hop was traced from end to end, in steps that move no atom by more than about 1 Å, so a short one may have no points but its ends and its top. No frequencies were calculated. Each energy is a single point on 33 k-points, with a search for lower electronic states, extrapolated from a smearing of 0.15 eV. There the program solves a few k-points and interpolates to the rest, and the search's trials take a coarser mesh. The other methods are such single points on r²SCAN's deciding structures, on 33 k-points, scaled to their own volume of Cu: PBEsol (480 eV, lengths × 0.9964) and RPBE (480 eV, lengths × 1.0269). Lengths, charges and moments are r²SCAN's. A route is a chain of hops that carries Al on without end, at least partly along the named direction, and its migration barrier is its highest point over that defect's lowest form. A guest and its vacancy or extra atom travel together, within about half the cell's width, so routes on which they part are left out. Each activation energy counts from the lowest state in its own cell, so where the interface binds the mover it can have a higher one than the crystal and still carry more. An activation energy adds the cost of forming that defect from the lowest state of Al in the same cell, with the host's atoms taken from or given to the perfect crystal.", "known_errors": "In random cases without a gap, a second search, twice as hard and on another potential, changed the easiest direction's value by 0.03 eV on average (2% of the mean value), and by over 0.1 eV in 4 of 32, and the other direction's by 0.02 eV on average (1% of the mean value), and by over 0.1 eV in 3 of 32. In tests, mostly of metals' grain boundaries, a new search in a cell of about twice the area changed the easiest direction's value by 0.15 eV on average (8% of the mean value), and by over 0.1 eV in 7 of 12, and the other direction's by 0.13 eV on average (6% of the mean value), and by over 0.1 eV in 3 of 11. One ordered boundary or interface at 0 K isn't a real one, which is more disordered and has many routes.", "lab_check": "This sort missed its lab check, of activation energies along wires' interfaces. Differences between liners or caps were off by 0.39 eV, or 128% of their measured size. Real liners and caps are often amorphous, and ours are crystals.", "clean_interface": {"method": "r²SCAN", "surface_cells_of_wire_and_partner": [4, 3], "angle_between_their_shortest_lattice_vectors_deg": 30.0, "wire_strain_percent": 0, "partner_principal_strains_percent": [-0.6, -0.6], "wire_thickness_A": 14.7, "partner_thickness_A": 11.0, "wire_atoms_in_a_full_layer": 12, "wire_atoms_added_at_the_interface": 0, "wires_outer_layers": [{"atoms": 12, "spacing_from_the_partners_first_layer_A": 2.31}], "pairs_across_the_interface": {"Cu-N": {"shortest_A": 3.84}, "Cu-Ta": {"shortest_A": 2.54, "within_3.62_A": {"pairs_per_nm2": 54.2, "mean_A": 2.9}}}, "work_of_separation_J_m2": 3.86, "work_of_parting_one_layer_within_the_wire_J_m2": 3.1, "found_by": "learned potentials' searches over translations and the number of the wire's atoms, with the lowest forms relaxed in r²SCAN. The orientation and termination were chosen, and the interface was kept sharp."}, "doubts": ["Some of these results are doubtful; see the notes after them."], "in_the_perfect_crystal": [{"defect": "Al on a site", "searched": {"PET-MAD": {"starts": 5, "forms": 1}, "r²SCAN": {"forms": 1}}, "forms": [{"form": "A", "Al": {"neighbours_A": {"Cu": [2.54, 2.54, 2.54, 2.54, 2.54, 2.54, 2.54, 2.55, 2.55, 2.55, 2.55, 2.55]}, "next_atom_beyond_those_A": 3.58, "Voronoi_volume_A3": 11.7, "from_the_nearest_Cu_site_A": 0.0, "Bader_charge_e": 1.75}, "over_the_lowest_form_eV": {"r²SCAN": 0.0}}], "lowest_form_over_the_lowest_state_of_Al_here_eV": {"r²SCAN": 0.0, "PBEsol": 0.0, "RPBE": 0.0}}, {"defect": "Al in place of Cu, with one Cu vacancy", "searched": {"PET-MAD": {"starts": 20, "forms": 8, "paths": 22}, "r²SCAN": {"forms": 8, "paths": 2, "further_tops_looked_at": 5}}, "forms": [{"form": "A", "Al": {"neighbours_A": {"Cu": [2.51, 2.51, 2.51, 2.51, 2.53, 2.53, 2.57, 2.57, 2.57, 2.57, 2.6]}, "next_atom_beyond_those_A": 3.5, "Voronoi_volume_A3": 12.6, "from_the_nearest_Cu_site_A": 0.07, "Bader_charge_e": 1.7}, "emptiest_Cu_site_before_it_was_emptied": {"neighbours_A": {"Cu": [2.53, 2.53, 2.53, 2.53, 2.53, 2.53, 2.53, 2.53, 2.53, 2.53, 2.53, 2.53]}, "next_atom_beyond_those_A": 3.58, "Voronoi_volume_A3": 11.4}, "nearest_atom_to_that_site_now_A": 2.46, "Al_to_that_A": 2.46, "over_the_lowest_form_eV": {"r²SCAN": 0.0}}, {"form": "B", "Al": {"neighbours_A": {"Cu": [2.54, 2.54, 2.54, 2.54, 2.54, 2.54, 2.54, 2.54, 2.55, 2.55, 2.55, 2.55]}, "next_atom_beyond_those_A": 3.58, "Voronoi_volume_A3": 11.6, "from_the_nearest_Cu_site_A": 0.02, "Bader_charge_e": 1.77}, "emptiest_Cu_site_before_it_was_emptied": {"neighbours_A": {"Cu": [2.53, 2.53, 2.53, 2.53, 2.53, 2.53, 2.53, 2.53, 2.53, 2.53, 2.53, 2.53]}, "next_atom_beyond_those_A": 3.58, "Voronoi_volume_A3": 11.4}, "nearest_atom_to_that_site_now_A": 2.49, "Al_to_that_A": 3.56, "over_the_lowest_form_eV": {"r²SCAN": 0.02}}], "lowest_form_over_the_lowest_state_of_Al_here_eV": {"r²SCAN": 1.13, "PBEsol": 1.2, "RPBE": 0.99}, "main_hops": [{"hop": 1, "between_forms": ["A", "A"], "atoms_that_move_A": [["Al", 2.38]], "Al_at_the_top": {"neighbours_A": {"Cu": [2.35, 2.35, 2.35, 2.35, 2.73, 2.73, 2.73, 2.73]}, "next_atom_beyond_those_A": 3.31, "Voronoi_volume_A3": 14.5, "Bader_charge_e": 1.72}, "top_over_its_two_ends_eV": {"r²SCAN": [0.68, 0.68]}, "top_over_the_lowest_form_eV": {"r²SCAN": 0.68}}, {"hop": 2, "between_forms": ["A", "B"], "atoms_that_move_A": [["Cu", 2.46]], "Cu_at_the_top": {"neighbours_A": {"Cu": [2.33, 2.34, 2.35, 2.35, 2.7, 2.72, 2.74], "Al": [2.7]}, "next_atom_beyond_those_A": 3.29, "Voronoi_volume_A3": 14.4, "Bader_charge_e": 0.02}, "top_over_its_two_ends_eV": {"r²SCAN": [0.76, 0.74]}, "top_over_the_lowest_form_eV": {"r²SCAN": 0.76}}], "lowest_route_in_any_direction": {"hops_in_a_repeat": 7, "repeat_A": 2.53, "highest_hop": 2, "migration_barrier_eV": {"r²SCAN": 0.76, "PBEsol": 0.78, "RPBE": 0.65}}}, {"defect": "Al as an interstitial, or on a site beside an interstitial Cu atom", "not_calculated": "The learned potential put this defect's forms, and any routes that it found, over 1 eV above another's."}], "at_the_interface": [{"defect": "Al on a site", "searched": {"PET-MAD": {"starts": 20, "forms": 4}, "r²SCAN": {"forms": 3}}, "forms": [{"form": "A", "Al": {"height_A": -1.17, "neighbours_A": {"Cu": [2.37, 2.37, 2.37, 2.56, 2.56, 2.56, 2.7, 2.7, 2.71], "Ta": [2.86, 2.86, 2.87]}, "next_atom_beyond_those_A": 3.58, "Voronoi_volume_A3": 12.5, "from_the_nearest_Cu_site_A": 0.04}, "over_the_lowest_form_eV": {"r²SCAN": 0.0}}], "lowest_form_over_the_lowest_state_of_Al_here_eV": {"r²SCAN": 0.0, "PBEsol": 0.0, "RPBE": 0.0}}, {"defect": "Al in place of Cu, with one Cu vacancy", "searched": {"PET-MAD": {"starts": 96, "forms": 75, "paths": 146}, "r²SCAN": {"forms": 16, "paths": 13, "further_tops_looked_at": 9}}, "forms": [{"form": "A", "Al": {"height_A": -1.17, "neighbours_A": {"Cu": [2.35, 2.35, 2.35, 2.55, 2.55, 2.56, 2.76, 2.77, 2.77], "Ta": [2.87, 2.87, 2.87]}, "next_atom_beyond_those_A": 3.58, "Voronoi_volume_A3": 12.6, "from_the_nearest_Cu_site_A": 0.04, "Bader_charge_e": 1.6}, "emptiest_Cu_site_before_it_was_emptied": {"height_A": -1.12, "neighbours_A": {"Cu": [2.36, 2.36, 2.36, 2.57, 2.57, 2.57, 2.7, 2.7, 2.7], "Ta": [2.82, 2.82, 2.82]}, "next_atom_beyond_those_A": 3.6, "Voronoi_volume_A3": 12.3}, "nearest_atom_to_that_site_now_A": 1.52, "Al_to_that_A": 5.06, "host_atoms_well_off_their_sites": 3, "over_the_lowest_form_eV": {"r²SCAN": 0.0}}, {"form": "B", "Al": {"height_A": -1.17, "neighbours_A": {"Cu": [2.36, 2.36, 2.36, 2.55, 2.55, 2.55, 2.77, 2.77, 2.77], "Ta": [2.87, 2.87, 2.87]}, "next_atom_beyond_those_A": 3.59, "Voronoi_volume_A3": 12.7, "from_the_nearest_Cu_site_A": 1.47, "Bader_charge_e": 1.6}, "emptiest_Cu_site_before_it_was_emptied": {"height_A": -1.16, "neighbours_A": {"Cu": [2.36, 2.48, 2.54, 2.54, 2.54, 2.55, 2.55, 2.61, 2.7], "Ta": [2.54]}, "next_atom_beyond_those_A": 3.12, "Voronoi_volume_A3": 12.6}, "nearest_atom_to_that_site_now_A": 1.47, "Al_to_that_A": 1.47, "host_atoms_well_off_their_sites": 7, "over_the_lowest_form_eV": {"r²SCAN": 0.03}}, {"form": "C", "Al": {"height_A": -1.12, "neighbours_A": {"Cu": [2.46, 2.46, 2.48, 2.52, 2.53, 2.55, 2.73, 3.04], "Ta": [2.75, 2.76]}, "next_atom_beyond_those_A": 3.2, "Voronoi_volume_A3": 14.4, "from_the_nearest_Cu_site_A": 0.6, "Bader_charge_e": 1.37}, "emptiest_Cu_site_before_it_was_emptied": {"height_A": -1.16, "neighbours_A": {"Cu": [2.36, 2.48, 2.54, 2.54, 2.54, 2.55, 2.55, 2.61, 2.7], "Ta": [2.54]}, "next_atom_beyond_those_A": 3.12, "Voronoi_volume_A3": 12.6}, "nearest_atom_to_that_site_now_A": 1.76, "Al_to_that_A": 1.76, "over_the_lowest_form_eV": {"r²SCAN": 0.06}}, {"form": "D", "Al": {"height_A": -1.16, "neighbours_A": {"Cu": [2.39, 2.44, 2.49, 2.54, 2.61, 2.63, 2.66, 2.78], "Ta": [2.74, 2.94, 2.96]}, "next_atom_beyond_those_A": 3.14, "Voronoi_volume_A3": 13.6, "from_the_nearest_Cu_site_A": 0.92, "Bader_charge_e": 1.37}, "emptiest_Cu_site_before_it_was_emptied": {"height_A": -1.12, "neighbours_A": {"Cu": [2.36, 2.36, 2.36, 2.57, 2.57, 2.57, 2.7, 2.7, 2.7], "Ta": [2.82, 2.82, 2.82]}, "next_atom_beyond_those_A": 3.6, "Voronoi_volume_A3": 12.3}, "nearest_atom_to_that_site_now_A": 1.48, "Al_to_that_A": 1.48, "host_atoms_well_off_their_sites": 2, "over_the_lowest_form_eV": {"r²SCAN": 0.15}}, {"form": "E", "Al": {"height_A": -1.15, "neighbours_A": {"Cu": [2.4, 2.47, 2.47, 2.51, 2.55, 2.56, 2.66, 2.77], "Ta": [2.68, 2.87]}, "next_atom_beyond_those_A": 3.26, "Voronoi_volume_A3": 13.7, "from_the_nearest_Cu_site_A": 0.45, "Bader_charge_e": 1.48}, "emptiest_Cu_site_before_it_was_emptied": {"height_A": -1.16, "neighbours_A": {"Cu": [2.36, 2.48, 2.54, 2.54, 2.54, 2.55, 2.55, 2.61, 2.7], "Ta": [2.54]}, "next_atom_beyond_those_A": 3.12, "Voronoi_volume_A3": 12.6}, "nearest_atom_to_that_site_now_A": 1.66, "Al_to_that_A": 2.3, "over_the_lowest_form_eV": {"r²SCAN": 0.15}}, {"form": "F", "Al": {"height_A": -1.18, "neighbours_A": {"Cu": [2.41, 2.44, 2.52, 2.54, 2.54, 2.6, 2.61, 2.7], "Ta": [2.68, 2.92]}, "next_atom_beyond_those_A": 3.18, "Voronoi_volume_A3": 13.8, "from_the_nearest_Cu_site_A": 0.35, "Bader_charge_e": 1.4}, "emptiest_Cu_site_before_it_was_emptied": {"height_A": -1.16, "neighbours_A": {"Cu": [2.36, 2.48, 2.54, 2.54, 2.54, 2.55, 2.55, 2.61, 2.7], "Ta": [2.54]}, "next_atom_beyond_those_A": 3.12, "Voronoi_volume_A3": 12.6}, "nearest_atom_to_that_site_now_A": 1.68, "Al_to_that_A": 2.79, "over_the_lowest_form_eV": {"r²SCAN": 0.27}}, {"form": "G", "Al": {"height_A": -1.21, "neighbours_A": {"Cu": [2.4, 2.42, 2.51, 2.53, 2.6, 2.64, 2.74, 2.76], "Ta": [2.67, 2.91]}, "next_atom_beyond_those_A": 3.14, "Voronoi_volume_A3": 13.8, "from_the_nearest_Cu_site_A": 0.5, "Bader_charge_e": 1.33}, "emptiest_Cu_site_before_it_was_emptied": {"height_A": -1.12, "neighbours_A": {"Cu": [2.36, 2.36, 2.36, 2.57, 2.57, 2.57, 2.7, 2.7, 2.7], "Ta": [2.82, 2.82, 2.82]}, "next_atom_beyond_those_A": 3.6, "Voronoi_volume_A3": 12.3}, "nearest_atom_to_that_site_now_A": 1.48, "Al_to_that_A": 3.89, "host_atoms_well_off_their_sites": 3, "over_the_lowest_form_eV": {"r²SCAN": 0.41}}], "lowest_form_over_the_lowest_state_of_Al_here_eV": {"r²SCAN": 0.59, "PBEsol": 0.68, "RPBE": 0.47}, "main_hops": [{"hop": 1, "between_forms": ["E", "G"], "atoms_that_move_A": [["Al", 1.82], ["Cu", 1.64], ["Cu", 1.13], ["Cu", 0.84], ["Cu", 0.81]], "Al_at_the_top": {"height_A": -1.21, "neighbours_A": {"Cu": [2.44, 2.45, 2.46, 2.51, 2.51, 2.63, 2.67, 2.83], "Ta": [2.73, 2.9]}, "next_atom_beyond_those_A": 3.18, "Voronoi_volume_A3": 13.8, "Bader_charge_e": 1.38}, "top_over_its_two_ends_eV": {"r²SCAN": [0.3, 0.05]}, "top_over_the_lowest_form_eV": {"r²SCAN": 0.46}}, {"hop": 2, "between_forms": ["one that isn't listed", "one that isn't listed"], "atoms_that_move_A": [["Cu", 1.33], ["Cu", 1.04], ["Cu", 1.01], ["Cu", 1.0], ["Cu", 0.92]], "Cu_at_the_top": {"height_A": -1.08, "neighbours_A": {"Cu": [2.29, 2.33, 2.34, 2.37, 2.45, 2.46], "Ta": [2.53]}, "next_atom_beyond_those_A": 2.9, "Voronoi_volume_A3": 12.0}}, {"hop": 3, "between_forms": ["one that isn't listed", "one that isn't listed"], "atoms_that_move_A": [["Cu", 1.4], ["Cu", 1.12], ["Cu", 1.07], ["Cu", 0.9], ["Cu", 0.9]], "Cu_at_the_top": {"height_A": -1.07, "neighbours_A": {"Cu": [2.29, 2.33, 2.37, 2.37, 2.42, 2.44], "Ta": [2.53]}, "next_atom_beyond_those_A": 2.94, "Voronoi_volume_A3": 12.0, "Bader_charge_e": -0.24}, "top_over_the_lowest_form_eV": {"r²SCAN": 0.55}}, {"hop": 4, "between_forms": ["one that isn't listed", "one that isn't listed"], "atoms_that_move_A": [["Cu", 2.03], ["Cu", 1.71], ["Cu", 1.02]], "Cu_at_the_top": {"height_A": -1.13, "neighbours_A": {"Cu": [2.32, 2.34, 2.44, 2.49, 2.59, 2.69], "Ta": [2.65, 2.83]}, "next_atom_beyond_those_A": 3.02, "Voronoi_volume_A3": 14.2, "Bader_charge_e": -0.2}, "top_over_the_lowest_form_eV": {"r²SCAN": 0.58}}, {"hop": 5, "between_forms": ["D", "F"], "atoms_that_move_A": [["Cu", 1.92], ["Cu", 1.83], ["Cu", 1.19], ["Al", 0.93]], "Al_at_the_top": {"height_A": -1.14, "neighbours_A": {"Cu": [2.42, 2.49, 2.51, 2.52, 2.56, 2.56, 2.7, 2.9], "Ta": [2.71, 2.83]}, "next_atom_beyond_those_A": 3.21, "Voronoi_volume_A3": 14.2, "Bader_charge_e": 1.33}, "top_over_its_two_ends_eV": {"r²SCAN": [0.46, 0.33]}}], "lowest_route_along_[-101]": {"highest_hop": 5}, "lowest_route_along_[1-21]": {"highest_hop": 5}}, {"defect": "Al as an interstitial, or on a site beside an interstitial Cu atom", "no_result": "No form of it was relaxed at the interface in an otherwise unchanged host."}], "result": {"in the perfect crystal": {"carried_in_r²SCAN_by": "Al in place of Cu, with one Cu vacancy", "activation_energy_eV": {"r²SCAN": 1.88, "PBEsol": 1.98, "RPBE": 1.64}}, "along [-101]": {"carried_in_r²SCAN_by": "Al in place of Cu, with one Cu vacancy", "activation_energy_eV": {"r²SCAN": 1.19, "PBEsol": 1.25, "RPBE": 1.01}}, "along [1-21]": {"carried_in_r²SCAN_by": "Al in place of Cu, with one Cu vacancy", "activation_energy_eV": {"r²SCAN": 1.19, "PBEsol": 1.25, "RPBE": 1.01}}, "segregation_energy_eV_negative_if_bound": {"r²SCAN": -0.18, "PBEsol": -0.1, "RPBE": -0.19}, "easiest_top_over_the_lowest_state_in_the_perfect_crystal_eV": {"r²SCAN": 1.01, "PBEsol": 1.15, "RPBE": 0.82}, "with_the_segregation_energy_counted": {"about": "That difference plus the segregation energy is the change in the activation energy of the flux of Al, while it's dilute and in equilibrium with the perfect crystal. A strongly bound one soon fills its sites, and then gains less."}, "log10_rates": {"about": "The common logarithm of (kT/h) exp(−E/kT), per second, with that activation energy as E. The prefactor is assumed, and entropies and correlation are left out, so it may be off by a few powers of ten.", "at_100_C": {"easiest direction": {"r²SCAN": -3.2, "PBEsol": -4.0, "RPBE": -0.8, "spread": 3.2}, "perfect crystal": {"r²SCAN": -12.5, "PBEsol": -13.9, "RPBE": -9.3, "spread": 4.6}}, "at_400_C": {"easiest direction": {"r²SCAN": 4.2, "PBEsol": 3.8, "RPBE": 5.6, "spread": 1.8}, "perfect crystal": {"r²SCAN": -0.9, "PBEsol": -1.7, "RPBE": 0.9, "spread": 2.6}}}}, "structures": {"of": "Al in place of Cu, with one Cu vacancy, at the interface, relaxed in r²SCAN", "cell_A": [[7.5849, 4.3791, 0.0], [-7.5849, 4.3791, 0.0], [0.0, 0.0, 25.7241]], "interface_at_z_A": 12.86, "symbols": "N N N Ta Ta Ta N N N Ta Ta Ta N N N Ta Ta Ta Cu Cu Cu Cu Cu Cu Cu Cu Cu Cu Cu Cu Ta Ta Ta N N N Ta Ta Ta N N N Ta Ta Ta Ta Ta Ta N N N Ta Ta Ta N N N Ta Ta Ta Ta Ta Ta N N N Ta Ta Ta N N N Ta Ta Ta Cu Cu Cu Cu Cu Cu Cu Cu Cu Cu Cu Cu Cu Cu Cu Cu Cu Cu Cu Cu Cu Cu Cu Cu Cu Cu Cu Cu Cu Cu Cu Cu Cu Cu Cu Cu Cu Cu Cu Cu Cu Cu Cu Cu Cu Cu Cu Cu Cu Cu Cu Cu Cu Cu Cu Cu Cu Cu Cu Cu Cu Cu Cu Cu Cu Cu Cu Cu Cu Cu Al", "lowest_form_A": [[2.48, 4.38, 21.23], [2.49, 1.46, 21.23], [-0.05, 2.93, 21.23], [1.62, 0.02, 22.7], [4.19, 1.46, 22.7], [1.63, 2.9, 22.7], [-0.05, 8.76, 21.23], [-0.04, 5.84, 21.23], [-2.58, 7.31, 21.23], [-0.9, 4.4, 22.7], [1.66, 5.84, 22.7], [-0.9, 7.28, 22.7], [5.01, 8.76, 21.23], [5.01, 5.84, 21.23], [2.48, 7.31, 21.23], [4.15, 4.4, 22.7], [6.72, 5.84, 22.7], [4.15, 7.28, 22.7], [0.8, 1.46, 24.98], [-0.38, 3.5, 25.01], [2.15, 3.8, 25.01], [3.15, 1.46, 25.01], [-1.73, 5.84, 24.98], [-2.91, 7.88, 25.01], [-0.38, 8.18, 25.01], [0.62, 5.84, 25.01], [3.32, 5.84, 24.98], [2.14, 7.88, 25.01], [4.68, 8.18, 25.01], [5.68, 5.84, 25.01], [1.64, 0.02, 14.03], [4.18, 1.46, 14.05], [1.62, 2.91, 14.03], [2.48, 4.39, 15.45], [2.48, 1.47, 15.49], [-0.05, 2.92, 15.49], [1.64, 0.0, 16.91], [4.17, 1.46, 16.92], [1.64, 2.92, 16.91], [5.01, -0.0, 18.36], [2.48, 1.46, 18.36], [-0.05, 2.92, 18.36], [1.64, 0.0, 19.8], [4.17, 1.46, 19.8], [1.64, 2.92, 19.8], [-0.9, 4.39, 14.05], [1.63, 5.87, 13.94], [-0.9, 7.29, 14.05], [-0.05, 8.75, 15.49], [-0.04, 5.84, 15.48], [-2.58, 7.3, 15.48], [-0.89, 4.38, 16.92], [1.64, 5.84, 16.89], [-0.89, 7.3, 16.92], [2.48, 4.38, 18.35], [-0.04, 5.84, 18.35], [-2.58, 7.3, 18.36], [-0.89, 4.38, 19.8], [1.64, 5.84, 19.8], [-0.89, 7.3, 19.8], [4.15, 4.36, 13.94], [6.71, 5.83, 14.03], [4.19, 7.3, 13.94], [5.01, 8.76, 15.48], [5.0, 5.83, 15.44], [2.49, 7.3, 15.45], [4.16, 4.38, 16.89], [6.69, 5.84, 16.91], [4.17, 7.3, 16.89], [7.54, 4.38, 18.36], [5.01, 5.84, 18.35], [2.48, 7.3, 18.35], [4.17, 4.38, 19.8], [6.69, 5.84, 19.8], [4.17, 7.3, 19.8], [2.04, 0.7, 1.37], [0.83, 2.92, 1.37], [3.32, 2.93, 1.37], [4.57, 0.77, 1.37], [3.32, 0.01, 3.44], [2.06, 2.19, 3.44], [-0.47, 2.2, 3.44], [0.79, -0.0, 3.44], [0.8, 1.46, 5.49], [-0.48, 3.65, 5.5], [2.06, 3.66, 5.52], [3.33, 1.48, 5.5], [2.07, 0.76, 7.55], [0.77, 2.92, 7.55], [3.33, 2.95, 7.59], [4.59, 0.74, 7.56], [3.37, 0.07, 9.64], [2.02, 2.27, 9.6], [-0.51, 2.12, 9.6], [0.88, 0.01, 9.6], [1.73, 4.06, 11.76], [3.09, 1.99, 11.77], [-0.81, 3.18, 11.77], [-0.49, 5.08, 1.37], [-1.69, 7.3, 1.37], [0.8, 7.3, 1.37], [2.05, 5.15, 1.38], [0.79, 4.38, 3.44], [-0.46, 6.56, 3.44], [-2.99, 6.59, 3.44], [-1.75, 4.38, 3.44], [-1.73, 5.84, 5.49], [-2.99, 8.05, 5.53], [-0.46, 8.02, 5.5], [0.8, 5.84, 5.52], [-0.48, 5.12, 7.56], [-1.73, 7.3, 7.56], [0.81, 7.29, 7.59], [2.06, 5.11, 7.65], [0.72, 4.4, 9.64], [-0.48, 6.6, 9.64], [-3.02, 6.55, 9.64], [-1.7, 4.38, 9.64], [0.11, 7.97, 11.77], [-0.23, 5.59, 11.83], [-2.27, 7.27, 11.83], [4.56, 5.08, 1.38], [3.36, 7.3, 1.38], [5.85, 7.3, 1.37], [7.1, 5.15, 1.37], [5.85, 4.38, 3.44], [4.59, 6.56, 3.46], [2.07, 6.58, 3.46], [3.32, 4.39, 3.46], [3.32, 5.84, 5.57], [2.06, 8.03, 5.52], [4.57, 8.03, 5.53], [5.85, 5.84, 5.52], [4.6, 5.13, 7.65], [3.31, 7.31, 7.66], [5.83, 7.3, 7.59], [7.13, 5.1, 7.55], [5.88, 4.31, 9.64], [4.58, 6.62, 9.79], [2.03, 6.55, 9.79], [3.36, 4.37, 9.79], [4.89, 9.05, 11.83], [5.66, 5.36, 11.76], [3.32, 5.84, 11.8], [2.58, 8.11, 11.76], [0.8, 1.46, 11.69]], "top_of_the_easiest_route_A": [[2.48, 4.38, 21.23], [2.49, 1.46, 21.23], [-0.05, 2.93, 21.23], [1.62, 0.02, 22.7], [4.19, 1.46, 22.7], [1.63, 2.9, 22.7], [-0.05, 8.76, 21.23], [-0.04, 5.84, 21.23], [-2.58, 7.31, 21.23], [-0.9, 4.4, 22.7], [1.66, 5.84, 22.7], [-0.9, 7.28, 22.7], [5.01, 8.76, 21.23], [5.01, 5.84, 21.23], [2.48, 7.31, 21.23], [4.15, 4.4, 22.7], [6.72, 5.84, 22.7], [4.15, 7.28, 22.7], [0.8, 1.46, 24.98], [-0.38, 3.5, 25.01], [2.15, 3.8, 25.01], [3.15, 1.46, 25.01], [-1.73, 5.84, 24.98], [-2.91, 7.88, 25.01], [-0.38, 8.18, 25.01], [0.62, 5.84, 25.01], [3.32, 5.84, 24.98], [2.14, 7.88, 25.01], [4.68, 8.18, 25.01], [5.68, 5.84, 25.01], [1.57, 0.0, 14.0], [4.12, 1.49, 13.98], [1.58, 2.93, 14.08], [2.45, 4.39, 15.5], [2.44, 1.46, 15.48], [-0.09, 2.94, 15.5], [1.61, 0.01, 16.9], [4.14, 1.47, 16.9], [1.61, 2.93, 16.92], [4.99, 0.01, 18.36], [2.46, 1.46, 18.36], [-0.07, 2.93, 18.36], [1.63, 0.0, 19.8], [4.16, 1.46, 19.8], [1.63, 2.92, 19.81], [-0.94, 4.41, 14.04], [1.62, 5.84, 13.96], [-0.94, 7.33, 13.99], [-0.09, 8.78, 15.46], [-0.07, 5.86, 15.46], [-2.6, 7.31, 15.48], [-0.92, 4.39, 16.91], [1.61, 5.85, 16.9], [-0.92, 7.31, 16.9], [2.46, 4.39, 18.36], [-0.06, 5.85, 18.35], [-2.59, 7.3, 18.36], [-0.9, 4.38, 19.8], [1.63, 5.84, 19.8], [-0.9, 7.3, 19.8], [4.12, 4.39, 14.06], [6.63, 5.91, 13.98], [4.12, 7.31, 14.04], [4.97, 8.78, 15.48], [4.97, 5.85, 15.49], [2.44, 7.3, 15.47], [4.14, 4.39, 16.92], [6.67, 5.85, 16.9], [4.14, 7.31, 16.91], [7.52, 4.39, 18.35], [4.99, 5.85, 18.36], [2.46, 7.3, 18.35], [4.16, 4.38, 19.81], [6.68, 5.84, 19.8], [4.16, 7.3, 19.8], [2.13, 0.67, 1.38], [0.92, 2.88, 1.36], [3.41, 2.89, 1.36], [4.67, 0.73, 1.38], [3.49, -0.06, 3.44], [2.23, 2.13, 3.44], [-0.3, 2.14, 3.44], [0.96, -0.06, 3.45], [1.04, 1.38, 5.53], [-0.22, 3.57, 5.51], [2.29, 3.57, 5.52], [3.56, 1.37, 5.5], [2.37, 0.62, 7.6], [1.1, 2.82, 7.61], [3.64, 2.82, 7.54], [4.9, 0.6, 7.54], [3.71, -0.21, 9.56], [2.46, 2.1, 9.61], [-0.08, 2.02, 9.78], [1.2, -0.15, 9.8], [3.92, 1.18, 11.47], [1.59, 1.44, 11.82], [0.16, 3.44, 11.84], [-0.4, 5.04, 1.38], [-1.6, 7.26, 1.36], [0.88, 7.27, 1.37], [2.14, 5.12, 1.38], [0.96, 4.32, 3.44], [-0.3, 6.51, 3.44], [-2.83, 6.52, 3.43], [-1.57, 4.31, 3.44], [-1.49, 5.75, 5.48], [-2.75, 7.94, 5.48], [-0.21, 7.95, 5.52], [1.04, 5.76, 5.52], [-0.16, 5.0, 7.56], [-1.41, 7.19, 7.52], [1.14, 7.2, 7.62], [2.37, 5.0, 7.62], [1.16, 4.26, 9.7], [-0.1, 6.44, 9.59], [-2.57, 6.43, 9.54], [-1.32, 4.24, 9.64], [-0.53, 9.12, 11.78], [0.67, 7.04, 11.77], [-1.2, 5.64, 11.73], [-2.49, 7.7, 11.76], [4.66, 5.04, 1.37], [3.45, 7.26, 1.36], [5.94, 7.26, 1.36], [7.2, 5.12, 1.38], [6.03, 4.32, 3.43], [4.76, 6.5, 3.44], [2.23, 6.52, 3.45], [3.48, 4.32, 3.44], [3.56, 5.74, 5.51], [2.31, 7.94, 5.52], [4.83, 7.93, 5.5], [6.1, 5.75, 5.5], [4.91, 4.99, 7.55], [3.64, 7.15, 7.57], [6.18, 7.18, 7.58], [7.45, 5.01, 7.62], [6.22, 4.22, 9.6], [5.01, 6.45, 9.63], [2.44, 6.39, 9.81], [3.75, 4.27, 9.63], [5.33, 7.85, 11.77], [4.28, 5.69, 11.81], [2.85, 7.81, 11.81], [2.64, 3.77, 11.73]]}, "notes_on_the_results": {"doubts": ["For Al in place of Cu, with one Cu vacancy, at the interface: at its highest point in either direction the two sides have sheared by 0.5 Å, which one defect couldn't do to a wide interface, so that barrier may depend on the cell's width."]}, "run_times": ["search for forms and paths on the learned potential PET-MAD, 19 runs (107 to 148 atoms): 2 to 5,005 s each on 8 vCPUs (AMD EPYC, Intel Xeon).", "search for forms and paths on the learned potential PET-MAD, 3 runs (146 to 148 atoms): 3 to 2,318 s each on 16 vCPUs (AMD EPYC).", "r²SCAN relaxations of forms, paths and saddles in the DFT code, in which at least one calculation stopped for want of memory, 47 runs: 425 to 1,937 s each on 8 vCPUs (AMD EPYC, Intel Xeon).", "r²SCAN relaxations of forms, paths and saddles in the DFT code, 47 runs (146 to 148 atoms): 392 to 4,115 s each on 16 vCPUs (AMD EPYC, Intel Xeon).", "r²SCAN single point, with a search for lower electronic states, in the DFT code, 19 runs (107 to 147 atoms): 37 to 74 s each on one H100.", "PBEsol stresses of the perfect crystal, for its lattice, in the DFT code (1 atoms): 4 s on 16 vCPUs (AMD EPYC).", "PBEsol single point, with a search for lower electronic states, in the DFT code, 10 runs (107 to 147 atoms): 21 to 43 s each on one H100.", "RPBE stresses of the perfect crystal, for its lattice, in the DFT code (1 atoms): 5 s on 16 vCPUs (AMD EPYC).", "RPBE single point, with a search for lower electronic states, in the DFT code, 10 runs (107 to 147 atoms): 24 to 46 s each on one H100.", "r²SCAN relaxations of forms, paths and saddles in the DFT code, 20 runs (107 to 148 atoms): 120 to 2,139 s each on 8 vCPUs (AMD EPYC, Intel Xeon).", "r²SCAN single point, with a search for lower electronic states, in the DFT code (147 atoms): 59 s on one H200.", "PBEsol single point, with a search for lower electronic states, in the DFT code (147 atoms): 34 s on one H200.", "RPBE single point, with a search for lower electronic states, in the DFT code (147 atoms): 35 s on one H200."]}